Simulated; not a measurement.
{"material": "Pnma La₂TiO₅(001) on P-4m2 Si₃Ge(112) [diamond structure (110)]", "family": "junctions of semiconductors and insulators", "design": {"substrate": "Si3Ge", "film": "La2TiO5", "fit": 1}, "method": "One abrupt interface between two stoichiometric slabs in vacuum, at 0 K, with the film strained to the substrate. Indices are on the axes of each space group's standard setting. Each crystal was relaxed beforehand in r²SCAN+rVV10 in VASP. The learned potential PET-MAD ranked its faces and endings, and with D3 chose the arrangement, and but for magnetic metals and some other magnets set the film's thinning and inner displacements and each slab's far face, which DFT holds as they are. r²SCAN+rVV10 in our DFT code (PAW, 480 eV, dipole correction) relaxed up to 6 Å on each side of the interface, and the same atoms of each slab alone, for up to three pairs of endings. The values are those of the pair with the highest work of separation less the cost of its two cuts, which is the potential's less what the bare slabs gain in DFT. Band edges are those of the unstrained bulk crystals in HSE06, plus any spin–orbit shift from r²SCAN in VASP, lined up by the atoms' potentials in each slab's middle, and followed to the interface along any field there.", "check_against_measurements": {"summary": "The valence offsets were compared with published measurements on 103 pairs, whatever face was measured, and the conduction offsets on 40, many of them derived from measured gaps. They were 0.91 and 0.93 eV off (root mean square). Half of the valence offsets were within 0.38 eV, but 19 missed by over 1 eV, and the worst by 3.9 eV. Sorted afterwards, those with a face that is said to be made neutral by a partly filled plane, or with a warning of a field, did no better than predicting no change, and those with a gap of over 6 eV were about 1.2 eV off. The work and the dipole are unchecked. About a fifth of the library was added after this comparison: most of its magnets, ordered alloys and semimetals, every crystal of over 24 atoms, and those with Pr, Nd or a noble gas.", "properties": {"valence offset": {"bar": "missed, with a mean error in a change of 0.92 eV, against a bar of 0.35 and 1.76 for predicting no change", "least_change_taken_as_resolved": "0.95 eV"}, "conduction offset": {"bar": "missed, with a mean error in a change of 0.70 eV, against a bar of 0.35 and 1.42 for predicting no change", "least_change_taken_as_resolved": "0.95 eV"}}}, "warnings": ["Si₃Ge is a small ordered cell, which stands for a crystal whose mixed atoms are usually disordered. Its gap and band edges may differ from a random one's by a few tenths of an eV.", "Only those faces of La₂TiO₅ that have small cells were tried, so it may have one of lower energy.", "Nothing tests how far the two crystals would react in time, or whether this interface could be grown. Other faces, endings or oxygen contents can give very different values."], "caution": "Some of these results are doubtful; see the notes after them.", "substrate": {"formula": "Si3Ge", "space_group": "P-4m2", "lattice_lengths_A": [3.868, 3.868, 5.496], "face": "(112)", "cells_in_the_ending": 1, "outer_planes_before_relaxing": "Si₃Ge, Si₃Ge at 2.0 Å", "on_the_relaxed_bare_face": "each element's outermost atom lies at a depth of 0.0 Å for Ge and 0.3 Å for Si", "hse06_gap_eV": 0.82, "r2scan_rvv10_gap_without_spin_orbit_coupling_eV": 0.47, "spin_orbit_coupling_included": true, "bare_ionisation_energy_eV": 5.23, "bare_electron_affinity_eV": 4.41}, "film": {"formula": "La2TiO5", "space_group": "Pnma", "lattice_lengths_A": [10.996, 3.919, 11.378], "face": "(001)", "cells_in_the_ending": 1, "outer_planes_before_relaxing": "O, La at 0.3 Å, TiO₂ at 1.0 Å, O at 1.5 Å", "on_the_relaxed_bare_face": "each element's outermost atom lies at a depth of 0.0 Å for O, 0.2 Å for La and 1.0 Å for Ti", "note": "The lattice lengths are the unstrained crystal's, and the bare levels the strained film's.", "hse06_gap_eV": 5.09, "r2scan_rvv10_gap_without_spin_orbit_coupling_eV": 3.82, "spin_orbit_coupling_included": true, "bare_ionisation_energy_eV": 6.13, "bare_electron_affinity_eV": 1.03}, "fit": "2 cells of La₂TiO₅(001) on 2 of Si₃Ge(112), with [010] along [11-1], in 84.8 Å² and 232 atoms; the film is strained by −0.5% and −1.1% in the plane and +1.0% along its normal", "values": {"valence_offset_eV": -3.51, "conduction_offset_eV": 0.76, "work_of_separation_J_per_m2": 1.82, "shortest_distance_across_A": 1.67, "interface_dipole_eV": -2.62, "alignment": "straddling (type I), with the lower conduction edge in Si₃Ge and the higher valence edge in Si₃Ge"}, "standard_errors": {}, "definitions": {"valence_offset_eV": "The film's valence edge less the substrate's.", "conduction_offset_eV": "The film's conduction edge less the substrate's.", "work_of_separation_J_per_m2": "The energy to part the interface into two relaxed slabs, with the film still strained.", "shortest_distance_across_A": "The shortest distance between an atom of the substrate and one of the film.", "interface_dipole_eV": "How far joining raises the film's levels against the substrate's, from where a common vacuum level puts them."}, "search": ["the learned potential PET-MAD, with D3's dispersion, relaxed 96 placings of 3 pairs of endings, and has a work of separation of 1.89 J/m² for this one", "Si₃Ge ends, before relaxing and in one cell of its face, in Si₃Ge, Si₃Ge at 2.0 Å", "La₂TiO₅ ends, before relaxing and in one cell of its face, in O, La at 0.3 Å, TiO₂ at 1.0 Å, O at 1.5 Å", "Si₃Ge's indices are on its ordered cell's axes, and its (112) is the (110) face of its parent diamond structure", "the far face of Si₃Ge, away from the interface, is capped with hydrogen, which the count of atoms includes"], "other_endings": ["in the same DFT with La₂TiO₅ ending in O, La at 0.5 Å, O at 0.8 Å, TiO at 2.6 Å (the cut goes through a plane of TiO₂, and leaves it partly filled, with O), which ranks 0.62 J/m² behind: valence offset −4.25 eV, conduction offset +0.02 eV, dipole −3.76 eV and work of separation 1.32 J/m², with a bare ionisation energy of 5.72 eV for La₂TiO₅ and O–Si nearest across (its joined cell's furthest atom, of O, moved 1.75 Å; less sure, for a field in a slab, states deep in a bare slab's gap and a rearranged joined cell)", "in the same DFT with La₂TiO₅ ending in La, O at 0.3 Å, TiO₂ at 2.0 Å, O at 2.6 Å, which ranks 0.66 J/m² behind: valence offset −2.63 eV, conduction offset +1.64 eV, dipole −3.39 eV and work of separation 1.26 J/m², with a bare ionisation energy of 4.47 eV for La₂TiO₅ and O–Si nearest across (its joined cell's furthest atom, of O, moved 2.22 Å; less sure, for states deep in a bare slab's gap and a rearranged joined cell)"], "bonding": "shortest distance across 1.67 Å (O–Si, the film's atom first); contacts within 1.17 times their covalent radii and 0.7 Å of both atoms' shortest: O–Si 4.7 per nm² at 1.67–1.79 Å, La–Ge 1.2 per nm² at 3.01 Å, La–Si 3.5 per nm² at 3.03–3.64 Å, Ti–Ge 2.4 per nm² at 3.13–3.18 Å, Ti–Si 1.2 per nm² at 3.17 Å", "structure": {"cell_A": [[0.0, 7.754, 0.0], [-10.941, 0.0, 0.0], [0.0, 0.0, 60.48]], "symbols": "Si Ge Si Si Si Ge Si Si Si Ge Si Si Si Ge Si Si Si Ge Si Si Si Ge Si Si Si Ge Si Si Si Ge Si Si Si Ge Si Si Si Ge Si Si Si Ge Si Si Si Ge Si Si H H H H Si Ge Si Si Si Ge Si Si Si Ge Si Si Si Ge Si Si Si Ge Si Si Si Ge Si Si Si Ge Si Si Si Ge Si Si Si Ge Si Si Si Ge Si Si Si Ge Si Si Si Ge Si Si H H H H O La O O Ti O La O O La O Ti O O La O O La O O Ti O La O O La O Ti O O La O O La O O Ti O La O O La O Ti O O La O O La O O Ti O La O O La O Ti O O La O O La O O Ti O La O O La O Ti O O La O O La O O Ti O La O O La O Ti O O La O O La O O Ti O La O O La O Ti O O La O O La O O Ti O La O O La O Ti O O La O", "substrate_atoms": 104, "positions_from_the_learned_potential_A": [[-4.06, 3.8, 8.53], [-2.75, 5.78, 8.54], [-2.75, 1.87, 8.56], [-4.12, 7.72, 8.56], [-1.36, 1.85, 10.45], [-5.46, 3.82, 10.45], [-5.47, 7.69, 10.47], [-1.37, 5.77, 10.48], [-4.1, 7.66, 12.38], [-2.74, 1.87, 12.4], [-2.73, 5.75, 12.4], [-4.1, 3.84, 12.42], [-1.37, 5.72, 14.31], [-5.47, 7.68, 14.33], [-5.47, 3.8, 14.33], [-1.37, 1.89, 14.35], [-4.1, 3.79, 16.25], [-2.74, 5.75, 16.27], [-2.74, 1.88, 16.27], [-4.1, 7.71, 16.29], [-1.37, 1.86, 18.19], [-5.47, 3.82, 18.21], [-5.47, 7.7, 18.21], [-1.37, 5.78, 18.23], [-4.1, 7.69, 20.13], [-2.74, 1.89, 20.15], [-2.74, 5.77, 20.15], [-4.1, 3.85, 20.17], [-1.37, 5.76, 22.07], [-5.47, 7.72, 22.09], [-5.47, 3.84, 22.09], [-1.37, 1.92, 22.11], [-4.1, 3.83, 24.01], [-2.74, 5.79, 24.03], [-2.74, 1.91, 24.03], [-4.1, 7.75, 24.05], [-1.43, 1.88, 25.97], [-5.43, 3.84, 25.99], [-5.41, 7.72, 25.98], [-1.42, 5.81, 26.01], [-4.15, 7.69, 28.0], [-2.7, 1.9, 28.02], [-2.7, 5.78, 28.0], [-4.13, 3.87, 28.03], [-0.97, 5.7, 29.71], [-5.65, 7.69, 29.92], [-5.68, 3.84, 29.83], [-0.92, 1.97, 29.74], [-4.94, 3.8, 7.32], [-1.85, 5.8, 7.3], [-1.89, 1.84, 7.33], [-4.99, 7.72, 7.34], [-9.53, 3.8, 8.53], [-8.22, 5.78, 8.54], [-8.22, 1.87, 8.56], [-9.59, 7.72, 8.56], [-6.83, 1.85, 10.45], [-10.94, 3.82, 10.45], [-0.0, 7.69, 10.47], [-6.84, 5.77, 10.48], [-9.57, 7.66, 12.38], [-8.21, 1.87, 12.4], [-8.2, 5.75, 12.4], [-9.57, 3.84, 12.42], [-6.84, 5.72, 14.31], [0.0, 7.68, 14.33], [0.0, 3.8, 14.33], [-6.84, 1.89, 14.35], [-9.57, 3.79, 16.25], [-8.21, 5.75, 16.27], [-8.21, 1.88, 16.27], [-9.57, 7.71, 16.29], [-6.84, 1.86, 18.19], [0.0, 3.82, 18.21], [0.0, 7.7, 18.21], [-6.84, 5.78, 18.23], [-9.57, 7.69, 20.13], [-8.21, 1.89, 20.15], [-8.21, 5.77, 20.15], [-9.57, 3.85, 20.17], [-6.84, 5.76, 22.07], [0.0, 7.72, 22.09], [0.0, 3.84, 22.09], [-6.84, 1.92, 22.11], [-9.57, 3.83, 24.01], [-8.21, 5.79, 24.03], [-8.21, 1.91, 24.03], [-9.57, 7.75, 24.05], [-6.79, 1.87, 25.94], [-0.06, 3.84, 25.93], [-0.06, 7.72, 25.93], [-6.78, 5.81, 25.98], [-9.6, 7.7, 27.8], [-8.25, 1.88, 27.8], [-8.25, 5.8, 27.8], [-9.52, 3.87, 27.77], [-7.0, 5.76, 29.78], [-10.55, 7.7, 29.95], [-10.46, 3.86, 29.84], [-6.96, 1.9, 29.8], [-10.41, 3.8, 7.32], [-7.32, 5.8, 7.3], [-7.36, 1.84, 7.33], [-10.46, 7.72, 7.34], [-7.46, 3.81, 53.18], [-6.13, 1.89, 52.97], [-4.73, 3.81, 52.3], [-1.2, 3.83, 52.61], [-1.02, 1.87, 52.17], [-10.36, 1.88, 51.47], [-8.8, 3.82, 51.23], [-7.41, 1.88, 51.03], [-2.05, 1.88, 50.72], [-3.56, 3.82, 50.42], [-4.77, 1.87, 49.57], [-6.52, 1.87, 49.33], [-7.03, 3.82, 49.32], [-10.02, 3.82, 49.07], [-0.47, 1.88, 48.64], [-2.0, 3.82, 48.32], [-6.95, 1.88, 47.54], [-8.47, 3.82, 47.23], [-9.87, 1.88, 46.75], [-1.87, 1.88, 46.5], [-2.37, 3.82, 46.47], [-4.07, 3.77, 45.97], [-5.54, 1.87, 45.45], [-6.91, 3.82, 45.3], [-1.44, 3.82, 44.81], [-0.07, 1.87, 44.66], [-9.54, 3.77, 44.13], [-7.84, 3.82, 43.64], [-7.34, 1.88, 43.61], [-4.4, 1.87, 43.36], [-3.0, 3.82, 42.89], [-1.47, 1.88, 42.58], [-7.51, 3.82, 41.79], [-5.98, 1.89, 41.48], [-4.58, 3.83, 41.01], [-1.64, 3.83, 40.76], [-1.14, 1.86, 40.72], [-10.39, 1.94, 40.22], [-8.92, 3.84, 39.71], [-7.55, 1.89, 39.56], [-2.08, 1.88, 39.07], [-3.45, 3.84, 38.91], [-4.92, 1.93, 38.41], [-6.61, 1.87, 37.9], [-7.11, 3.83, 37.87], [-10.06, 3.84, 37.62], [-0.51, 1.89, 37.15], [-2.04, 3.82, 36.84], [-7.02, 1.89, 36.03], [-8.55, 3.83, 35.69], [-9.92, 1.89, 35.29], [-1.88, 1.88, 35.04], [-2.34, 3.8, 35.02], [-4.06, 3.82, 34.56], [-5.43, 1.86, 34.17], [-6.75, 3.83, 33.39], [-1.36, 3.83, 33.41], [-0.07, 1.88, 33.14], [-9.36, 3.82, 33.11], [-7.95, 3.83, 32.04], [-7.79, 1.89, 31.36], [-4.15, 1.76, 32.4], [-3.27, 3.83, 31.78], [-1.71, 2.04, 31.2], [-7.46, 7.69, 53.18], [-6.13, 5.77, 52.97], [-4.73, 7.68, 52.3], [-1.2, 7.7, 52.61], [-1.02, 5.74, 52.17], [-10.36, 5.76, 51.47], [-8.8, 7.7, 51.23], [-7.41, 5.76, 51.03], [-2.05, 5.75, 50.72], [-3.56, 7.69, 50.42], [-4.77, 5.75, 49.57], [-6.52, 5.75, 49.33], [-7.03, 7.7, 49.32], [-10.02, 7.7, 49.07], [-0.47, 5.76, 48.64], [-2.0, 7.7, 48.32], [-6.95, 5.76, 47.54], [-8.47, 7.7, 47.23], [-9.87, 5.76, 46.75], [-1.87, 5.76, 46.5], [-2.37, 7.7, 46.47], [-4.07, 7.65, 45.97], [-5.54, 5.75, 45.45], [-6.91, 7.7, 45.3], [-1.44, 7.7, 44.81], [-0.07, 5.75, 44.66], [-9.54, 7.65, 44.13], [-7.84, 7.69, 43.64], [-7.34, 5.76, 43.61], [-4.4, 5.75, 43.36], [-3.0, 7.7, 42.89], [-1.47, 5.76, 42.58], [-7.51, 7.7, 41.79], [-5.98, 5.76, 41.48], [-4.58, 7.71, 41.01], [-1.64, 7.7, 40.76], [-1.14, 5.74, 40.72], [-10.39, 5.81, 40.22], [-8.92, 7.71, 39.71], [-7.55, 5.76, 39.56], [-2.08, 5.76, 39.07], [-3.45, 7.71, 38.91], [-4.92, 5.81, 38.41], [-6.61, 5.74, 37.9], [-7.11, 7.7, 37.87], [-10.06, 7.71, 37.62], [-0.51, 5.76, 37.15], [-2.04, 7.7, 36.84], [-7.02, 5.76, 36.04], [-8.56, 7.7, 35.69], [-9.93, 5.77, 35.28], [-1.89, 5.78, 35.04], [-2.4, 7.68, 35.04], [-4.18, 7.7, 34.96], [-5.42, 5.79, 34.19], [-6.8, 7.7, 33.42], [-1.46, 7.7, 33.33], [-0.07, 5.78, 33.12], [-9.38, 7.71, 33.12], [-7.97, 7.7, 32.04], [-7.81, 5.77, 31.35], [-4.13, 5.9, 32.43], [-3.06, 7.71, 31.46], [-1.74, 5.62, 31.19]], "relaxed_positions_A": [[-4.06, 3.8, 8.53], [-2.75, 5.78, 8.54], [-2.75, 1.87, 8.56], [-4.12, 7.72, 8.56], [-1.36, 1.85, 10.45], [-5.46, 3.82, 10.45], [-5.47, 7.69, 10.47], [-1.37, 5.77, 10.48], [-4.1, 7.66, 12.38], [-2.74, 1.87, 12.4], [-2.73, 5.75, 12.4], [-4.1, 3.84, 12.42], [-1.37, 5.72, 14.31], [-5.47, 7.68, 14.33], [-5.47, 3.8, 14.33], [-1.37, 1.89, 14.35], [-4.1, 3.79, 16.25], [-2.74, 5.75, 16.27], [-2.74, 1.88, 16.27], [-4.1, 7.71, 16.29], [-1.37, 1.86, 18.19], [-5.47, 3.82, 18.21], [-5.47, 7.7, 18.21], [-1.37, 5.78, 18.23], [-4.1, 7.69, 20.13], [-2.74, 1.89, 20.15], [-2.74, 5.77, 20.15], [-4.1, 3.85, 20.17], [-1.37, 5.76, 22.07], [-5.47, 7.72, 22.09], [-5.47, 3.84, 22.09], [-1.37, 1.92, 22.11], [-4.1, 3.83, 24.01], [-2.74, 5.79, 24.03], [-2.74, 1.91, 24.03], [-4.1, 7.75, 24.05], [-1.44, 1.89, 25.98], [-5.4, 3.84, 25.99], [-5.4, 7.72, 25.99], [-1.43, 5.8, 26.02], [-4.15, 7.7, 28.02], [-2.68, 1.91, 28.09], [-2.68, 5.78, 28.07], [-4.15, 3.87, 28.06], [-0.87, 5.75, 29.74], [-5.66, 7.7, 29.96], [-5.69, 3.86, 29.91], [-0.83, 1.94, 29.76], [-4.94, 3.8, 7.32], [-1.85, 5.8, 7.3], [-1.89, 1.84, 7.33], [-4.99, 7.72, 7.34], [-9.53, 3.8, 8.53], [-8.22, 5.78, 8.54], [-8.22, 1.87, 8.56], [-9.59, 7.72, 8.56], [-6.83, 1.85, 10.45], [-10.94, 3.82, 10.45], [-0.0, 7.69, 10.47], [-6.84, 5.77, 10.48], [-9.57, 7.66, 12.38], [-8.21, 1.87, 12.4], [-8.2, 5.75, 12.4], [-9.57, 3.84, 12.42], [-6.84, 5.72, 14.31], [0.0, 7.68, 14.33], [0.0, 3.8, 14.33], [-6.84, 1.89, 14.35], [-9.57, 3.79, 16.25], [-8.21, 5.75, 16.27], [-8.21, 1.88, 16.27], [-9.57, 7.71, 16.29], [-6.84, 1.86, 18.19], [0.0, 3.82, 18.21], [0.0, 7.7, 18.21], [-6.84, 5.78, 18.23], [-9.57, 7.69, 20.13], [-8.21, 1.89, 20.15], [-8.21, 5.77, 20.15], [-9.57, 3.85, 20.17], [-6.84, 5.76, 22.07], [0.0, 7.72, 22.09], [0.0, 3.84, 22.09], [-6.84, 1.92, 22.11], [-9.57, 3.83, 24.01], [-8.21, 5.79, 24.03], [-8.21, 1.91, 24.03], [-9.57, 7.75, 24.05], [-6.77, 1.88, 25.93], [-0.07, 3.84, 25.92], [-0.07, 7.72, 25.93], [-6.76, 5.81, 25.97], [-9.56, 7.7, 27.72], [-8.23, 1.89, 27.79], [-8.24, 5.8, 27.78], [-9.52, 3.87, 27.73], [-7.04, 5.77, 29.79], [-10.41, 7.71, 29.91], [-10.4, 3.86, 29.85], [-6.99, 1.92, 29.8], [-10.41, 3.8, 7.32], [-7.32, 5.8, 7.3], [-7.36, 1.84, 7.33], [-10.46, 7.72, 7.34], [-7.47, 3.83, 53.21], [-6.14, 1.9, 53.0], [-4.74, 3.82, 52.33], [-1.21, 3.84, 52.65], [-1.03, 1.88, 52.2], [-10.37, 1.89, 51.5], [-8.81, 3.83, 51.26], [-7.42, 1.89, 51.06], [-2.06, 1.89, 50.76], [-3.57, 3.83, 50.45], [-4.78, 1.89, 49.61], [-6.53, 1.88, 49.36], [-7.04, 3.83, 49.35], [-10.03, 3.83, 49.11], [-0.48, 1.9, 48.67], [-2.01, 3.83, 48.35], [-6.95, 1.9, 47.57], [-8.48, 3.83, 47.26], [-9.88, 1.89, 46.79], [-1.88, 1.89, 46.54], [-2.38, 3.84, 46.5], [-4.08, 3.78, 46.01], [-5.55, 1.88, 45.49], [-6.92, 3.84, 45.34], [-1.45, 3.83, 44.84], [-0.08, 1.88, 44.69], [-9.55, 3.78, 44.17], [-7.85, 3.83, 43.68], [-7.35, 1.9, 43.64], [-4.4, 1.89, 43.39], [-3.01, 3.83, 42.92], [-1.48, 1.9, 42.61], [-7.52, 3.84, 41.82], [-5.99, 1.9, 41.51], [-4.59, 3.84, 41.04], [-1.65, 3.84, 40.79], [-1.15, 1.88, 40.75], [-10.4, 1.95, 40.25], [-8.93, 3.85, 39.74], [-7.56, 1.9, 39.59], [-2.09, 1.9, 39.1], [-3.46, 3.85, 38.94], [-4.93, 1.95, 38.44], [-6.62, 1.88, 37.94], [-7.12, 3.84, 37.9], [-10.07, 3.85, 37.65], [-0.52, 1.9, 37.18], [-2.05, 3.84, 36.87], [-7.01, 1.9, 36.06], [-8.53, 3.84, 35.7], [-9.92, 1.9, 35.34], [-1.95, 1.9, 35.1], [-2.47, 3.84, 35.08], [-4.24, 3.84, 34.85], [-5.49, 1.89, 34.07], [-6.9, 3.84, 33.42], [-1.51, 3.84, 33.43], [-0.19, 1.9, 33.26], [-9.47, 3.84, 33.1], [-8.09, 3.84, 32.02], [-7.84, 1.91, 31.38], [-4.03, 1.86, 32.44], [-3.15, 3.84, 31.56], [-1.61, 1.95, 31.24], [-7.47, 7.7, 53.21], [-6.14, 5.78, 53.0], [-4.74, 7.7, 52.33], [-1.21, 7.72, 52.65], [-1.03, 5.76, 52.2], [-10.37, 5.77, 51.5], [-8.81, 7.71, 51.26], [-7.42, 5.77, 51.06], [-2.06, 5.77, 50.76], [-3.57, 7.71, 50.45], [-4.78, 5.76, 49.61], [-6.53, 5.76, 49.36], [-7.04, 7.71, 49.35], [-10.03, 7.71, 49.11], [-0.48, 5.77, 48.67], [-2.01, 7.71, 48.35], [-6.95, 5.77, 47.57], [-8.48, 7.71, 47.26], [-9.88, 5.77, 46.79], [-1.88, 5.77, 46.54], [-2.38, 7.71, 46.5], [-4.08, 7.66, 46.01], [-5.55, 5.76, 45.49], [-6.92, 7.71, 45.34], [-1.45, 7.71, 44.84], [-0.08, 5.76, 44.69], [-9.55, 7.66, 44.17], [-7.85, 7.71, 43.68], [-7.35, 5.77, 43.64], [-4.4, 5.76, 43.39], [-3.01, 7.71, 42.92], [-1.48, 5.77, 42.61], [-7.52, 7.71, 41.82], [-5.99, 5.78, 41.51], [-4.59, 7.72, 41.04], [-1.65, 7.72, 40.79], [-1.15, 5.75, 40.75], [-10.4, 5.83, 40.25], [-8.93, 7.73, 39.74], [-7.56, 5.78, 39.59], [-2.09, 5.77, 39.1], [-3.46, 7.73, 38.94], [-4.93, 5.82, 38.44], [-6.62, 5.76, 37.94], [-7.12, 7.72, 37.9], [-10.07, 7.73, 37.65], [-0.52, 5.78, 37.18], [-2.05, 7.71, 36.87], [-7.01, 5.78, 36.06], [-8.53, 7.72, 35.7], [-9.92, 5.78, 35.33], [-1.96, 5.78, 35.1], [-2.49, 7.72, 35.08], [-4.26, 7.72, 34.94], [-5.48, 5.79, 34.07], [-6.91, 7.72, 33.42], [-1.53, 7.72, 33.41], [-0.19, 5.78, 33.25], [-9.47, 7.72, 33.1], [-8.09, 7.72, 32.01], [-7.86, 5.78, 31.38], [-4.02, 5.82, 32.46], [-3.06, 7.72, 31.48], [-1.63, 5.73, 31.24]], "largest_force_eV_per_A": 0.068}, "notes_on_the_results": {"warnings": ["Alone, the slab of Si₃Ge has states deep in its gap, as a face that isn't fully reconstructed does. Its bare levels, the dipole and the work may therefore be far from a real surface's, and so may the line-up where the crystals hardly bond."]}, "run_times": ["structure search with the learned potential PET-MAD and D3 (232 atoms): 1,380 s on 16 vCPUs (AMD EPYC).", "r²SCAN+rVV10 potentials and edges of a bulk crystal in our DFT code, 2 runs (4 to 32 atoms): 4 to 9 s each on 16 vCPUs (AMD EPYC).", "HSE06 band edges of a bulk crystal in our DFT code (4 atoms): 7 s on 16 vCPUs (AMD EPYC).", "HSE06 band edges of a bulk crystal in our DFT code (32 atoms): 17 s on 60 vCPUs (AMD EPYC).", "r²SCAN+rVV10 relaxation of a slab in our DFT code, 7 runs (104 to 232 atoms): 110 to 2,242 s each on 16 vCPUs (AMD EPYC, Intel Xeon).", "r²SCAN+rVV10 single point of a slab in our DFT code, 7 runs (104 to 232 atoms): 52 to 475 s each on 16 vCPUs (AMD EPYC, Intel Xeon)."]}